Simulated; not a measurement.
{"formula": "La4NiTe3", "space_group": "Cmmm", "property": "orbital make-up of the electronic states", "method": {"name": "r²SCAN+rVV10, with Löwdin's projections of the states", "program": "our DFT code", "known_error": "In our tests on 61 crystals, our DFT code and VASP agreed within 0.05 eV on a centre and 1 point on a share nine times in ten, but another choice of orbitals often changes a share by 10 to 60% of itself, and typically moves a centre by 0.1 eV, or by 0.3 for an early metal's d and 0.7 for a metal's p."}, "notes": ["Our DFT code projects the states on free atoms' orbitals, made orthogonal by Löwdin's method, and our own script averages over energy, so counts and shares are approximate.", "A shell's centre is the mean energy of the middle 80% of its filled states, over all its element's atoms, and its marks are the means around their 10% and 90% points. Its count includes its share of the bonds, so a formally empty shell has one too.", "Energies are from the Fermi level, and states are counted down to −12 eV, or −17 for La 5d, Te 5s and Te 5p. A shell may have gaps between its marks, so its centre is a mean and needn't be a level. Weight in a distant band can pull a mark far out, and the centre too.", "Densities of states are of both spins, and are converged to about 5%, except beside narrow peaks and in dips. Those at the Fermi level are averaged over about 0.1 eV, so beside a steep edge they take in its tail.", "The rest of the states lies in shells that aren't named, such as most elements' outer s, or in no orbital, as between the atoms. Most metals' empty p shells aren't projected on, so their neighbours' counts and shares take in part of that weight.", "The d shell of La is wide enough to take in part of the neighbours' states, so its weight in the filled states and at the Fermi level can be too high.", "The f shell of La is empty in the free atom, so its count is mixed in from other states, and its weight in the filled states and at the Fermi level depends much on the projection.", "These states are calculated without spin–orbit coupling, which would split Te 5p."], "structure": {"cell": {"a": 9.208, "b": 12.888, "c": 4.322}, "sites": [["La", "4g", 0.2902, 0, 0], ["La", "4j", 0, 0.2556, 0.5], ["Ni", "2c", 0.5, 0, 0.5], ["Te", "2d", 0, 0, 0.5], ["Te", "4e", 0.25, 0.25, 0]], "relaxed_in": "r²SCAN+rVV10", "starting_structure": "a guess, made by putting other elements into a known structure and scaling its cell"}, "values": {"filled_shells": {"La 5d": {"electrons_per_atom": 2.2, "centre_eV": -2.34, "lower_mark_eV": null, "upper_mark_eV": -0.2}, "La 4f": {"electrons_per_atom": 0.2, "centre_eV": -1.99, "lower_mark_eV": -3.9, "upper_mark_eV": -0.2}, "Ni 3d": {"electrons_per_atom": 8.9, "centre_eV": -1.75, "lower_mark_eV": -2.1, "upper_mark_eV": -1.6}, "Te 5s": {"electrons_per_atom": 1.6, "centre_eV": -11.79, "lower_mark_eV": -12.2, "upper_mark_eV": -11.5}, "Te 5p": {"electrons_per_atom": 4.4, "centre_eV": -3.57, "lower_mark_eV": -4.5, "upper_mark_eV": -2.5}}, "states_at_the_fermi_level_per_eV_per_atom": 0.68, "mean_states_per_eV_per_atom_in_ranges_from_the_fermi_level": {"−1.5 to 0 eV": 0.33, "−0.3 to 0 eV": 0.74, "0 to 0.3 eV": 0.75, "0 to 1.5 eV": 0.91}, "shares_at_the_fermi_level_percent": {"La 5d": 70, "La 4f": 7, "Te 5p": 5, "Ni 3d": 5, "the rest": 13}, "states_at_the_fermi_level_per_eV_per_atom_of_its_element": {"La 5d": 0.95, "La 4f": 0.098, "Ni 3d": 0.25, "Te 5s": 0.005, "Te 5p": 0.087}}, "ground_state": {"method": "r²SCAN+rVV10", "program": "our DFT code", "energy_above_hull_meV_per_atom": 66, "magnetic_order": "none"}, "notes_on_the_results": {"notes": ["Part of La 5d lies far down, among the s bands, which pull its lower mark down to −6.6 eV, so that isn't given as a value.", "Within 1.5 eV of the Fermi level the density of states, per eV and atom and averaged over about 0.1 eV, is highest (2.24) at the upper end of that range. Unaveraged, it is under 0.002, as in a gap or a very light band, from about −1.52 to −0.97 eV."]}, "run_times": {"this_property": ["Our DFT code, r²SCAN+rVV10 single point with density of states (8 atoms, 200 k-points, 1,215-point k-mesh for the density of states): 29 s on 16 vCPUs (AMD EPYC)."]}}